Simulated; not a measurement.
{"formula": "BaNiP", "space_group": "Cmce", "property": "plasma frequency and Fermi velocity", "method": {"name": "r²SCAN", "program": "The DFT code and BoltzTraP2 26.3.1", "known_error": "In our tests on 28 metals, its plasma frequencies missed the measured ones by 13% in the median and were mostly too high, most of all in the magnets Fe and FeSn, at 1.7 and 2.6 times the measured."}, "notes": ["BoltzTraP2 interpolated the bands from 905 irreducible k-points. The sums over the Fermi surface are at 300 K, without spin–orbit coupling. The plasma frequency is Drude's, unscreened. All electrons are taken to have one mean free path λ, which isn't calculated. Correlations that make electrons heavier are left out."], "caution": "Some of these results are doubtful; see the notes after them.", "values": {"plasma_frequency_eV": 0.33, "rms_fermi_velocity_1e5_m_per_s": 2.58, "resistivity_times_mean_free_path_1e-16_ohm_m2": null, "lowest_plasma_frequency_eV": 0.13, "highest_plasma_frequency_eV": 0.48, "resistivity_times_mean_free_path_along_best_axis_1e-16_ohm_m2": 898, "resistivity_times_mean_free_path_along_worst_axis_1e-16_ohm_m2": null}, "structure": {"cell": {"a": 9.847, "b": 7.407, "c": 7.396}, "sites": [["Ba", "8d", 0.189, 0, 0], ["Ni", "8f", 0, 0.1173, 0.3814], ["P", "8f", 0, 0.1751, 0.6737]], "relaxed_in": "r²SCAN", "starting_structure": "a guess, made by putting other elements into another crystal's structure, and relaxing or resizing it with learned potentials"}, "ground_state": {"method": "r²SCAN", "program": "dft", "energy_above_hull_meV_per_atom": 0, "magnetic_order": "none"}, "notes_on_the_results": {"notes": ["The plasma frequency is 0.48 eV along b, 0.27 along c and 0.13 along a, with a root mean square of 0.33. On their own k-mesh, these sums have 0.014 states per eV and atom at the Fermi level.", "The resistivity times λ is 898 × 10⁻¹⁶ Ω m² along b, 2000 along c and 4700 along a, with a harmonic mean of 1600. A product of over 999 isn't given as a value, since it is only rough, and the k-mesh's noise can make it far too low.", "A plasma frequency under 0.2 eV may be mostly the k-mesh's noise.", "In this method it has few carriers, whose number rests on a slight overlap of the bands, so these figures are only rough.", "The remaining notes are on the crystal's structure and ground state.", "The ground state's bands, in r²SCAN, touch or overlap only slightly, and that functional can close a real gap."]}, "run_times": {"this_property": ["r²SCAN single point with band energies, 7 runs (12 atoms, 192 k-points): from 11 s (bands at 60 k-points) to 36 s (bands at 905 k-points) on 16 vCPUs (AMD EPYC), summing to 2.7 min.", "BoltzTraP2, band interpolation and Boltzmann transport, 4 runs (12 atoms, 6 bands): from 2 s (60 irreducible k-points) to 5 s (905 irreducible k-points) on 4 vCPUs (Intel Xeon), summing to 13 s.", "Together these used 44 vCPU-minutes."]}}